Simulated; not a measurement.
{"formula": "Y8AuIn3", "space_group": "P6_3mc", "property": "Bader charges", "method": {"name": "r²SCAN, with Bader's analysis of the density", "program": "our DFT code", "known_error": "In our tests on over 100 crystals, our DFT code's and VASP's mean charges of an element differed by 0.01 e in the median, and by about 0.3 e at most, in perchlorates, where our DFT code's match a calculation with all the electrons."}, "notes": ["Sites are numbered by element in the order of the structure's list, and are given only where an element's atoms differ by 0.05 e or more.", "A Bader charge is not an oxidation state: in a salt it's usually smaller, and in an alloy it also counts how the atoms share the space.", "Our own script averages the atoms' charges, and gives any maximum of the density on a bond between two like atoms of a non-metal or metalloid to those atoms.", "Electrons between the atoms, as in an electride, count as an atom's unless the density has a maximum there.", "The values leave out spin–orbit coupling.", "The remaining notes are on the crystal's structure and ground state.", "r²SCAN can give a metal moments that are too large, or that the real one lacks, and can choose the wrong order."], "values": {"mean_charges_e": {"Y": 1.31, "Au": -3.09, "In": -2.47}, "charges_of_unlike_sites_e": {"Y1": 1.21, "Y2": 1.4, "Y3": 1.35, "Y4": 1.28}, "mean_basin_volumes_Å3": {"Y": 20.1, "Au": 42.4, "In": 44.7}}, "structure": {"cell": {"a": 10.61, "c": 6.925}, "sites": [["Y", "2a", 0, 0, 0], ["Y", "2b", "1/3", "2/3", 0.1225], ["Y", "6c", 0.1717, 0.8283, 0.764], ["Y", "6c", 0.4743, 0.5257, 0.4799], ["Au", "2b", "1/3", "2/3", 0.7137], ["In", "6c", 0.1652, 0.8348, 0.241]], "relaxed_in": "r²SCAN", "starting_structure": "a guess, made by putting other elements into another crystal's structure, and relaxing or resizing it with learned potentials"}, "ground_state": {"method": "r²SCAN", "program": "our DFT code", "energy_above_hull_meV_per_atom": 3, "magnetic_order": "antiferromagnetic"}, "run_times": {"this_property": ["Our DFT code, r²SCAN single point with Bader charges (48 atoms, 126 k-points, spin-polarised): 56 min on 16 vCPUs (Intel Xeon)."]}}